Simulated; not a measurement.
{"property": "how strain changes a point defect's energies", "host": "zinc-blende GaP", "formula": "GaP", "defect": "an interstitial H paired with an interstitial H", "symbol": "H_i–H_i", "method": "Plane-wave PAW DFT, in a supercell of 256 sites with one k-point away from Γ, Gaussian smearing of 0.01 eV and no symmetry, at 0 K and without vibrations, dispersion or spin–orbit coupling. Each charge starts from its own lowest site, structure and spin, which a search of many sites, rebonded shapes and random moves had found in r²SCAN and HSE06, without strain and with an older build. HSE06 relaxed the atoms to 0.005 eV/Å without strain, and to 0.01 at each strain of the series. DD-r²SCAN and r²SCAN each moved the atoms again, without strain. Each method has its own lattice and elastic constants, and its cutoff's middle is 510 eV in HSE06, 570 eV in DD-r²SCAN and 570 eV in r²SCAN. DD-r²SCAN is a dielectric-dependent global hybrid on r²SCAN, whose 10.7% of exact exchange is the inverse of r²SCAN's optical permittivity. G₀W₀ gives only the slope of the host's gap, on r²SCAN's orbitals and lattice and among 6×6×6 k-points. Each relaxed cell was searched for lower electronic states. A strained one starts from the unstrained structure and magnetic order, so another form may come lower under strain. Dipoles come from the stress less the perfect supercell's, averaged over the defect's own symmetry.", "known_error": "Against measurements, and as a share of their mean size, HSE06 missed the volumes of 12 dopants in Si, Ge, GaAs and diamond by 20% on average, the pressure shifts of 16 levels in Si, Ge, GaAs and InP by 19%, and the traceless dipoles of 6 defects in Si and diamond by 26%, with every clear sign right. Most of those levels' shifts are largely the band's own. No other host was checked, and so no oxide or nitride.", "definitions": "Strain and stress are positive in tension. The conventional cell's a lies along x and its b in the plane of x and y, and tensors are listed as xx, yy, zz, yz, xz and xy. The elastic dipole is minus the formation energy's slope in the strain, with the atoms' chemical potentials fixed. The relaxation volume is that energy's slope in the pressure, where 1 Å³ is 6.24 meV/GPa. It's the crystal's change of volume at a fixed number of sites. An atom's listed neighbours are only its nearest, and may leave out bonds that are over about a tenth longer. Under biaxial strain the crystal is a film on the named plane with a free face, and under uniaxial stress a bar along the named direction with free sides, both by linear elasticity. Slopes are for the printed orientation under each equivalent plane or direction. The series takes at each sign the one that lowers the energy most, as if the defect could turn.", "notes": [], "host_crystal": {"space_group": "F-43m", "a_b_c_Å": {"HSE06": [5.465, 5.465, 5.465], "DD-r²SCAN": [5.444, 5.444, 5.444], "r²SCAN": [5.452, 5.452, 5.452]}, "volume_per_atom_Å3": {"HSE06": 20.4, "DD-r²SCAN": 20.17, "r²SCAN": 20.26}, "bulk_modulus_GPa": {"HSE06": 88, "DD-r²SCAN": 91, "r²SCAN": 88}, "elastic_constants_in_HSE06_GPa": {"C11": 142, "C12": 61, "C44": 72}, "band_gap_eV": {"HSE06": 2.27, "DD-r²SCAN": 2.35, "r²SCAN": 1.85}, "gap_under_pressure_meV_per_GPa": {"HSE06": -19.7, "DD-r²SCAN": -18.0, "r²SCAN": -19.1, "G₀W₀": -13.3}}, "states": [{"charge": 0, "net_spin_μB": 0, "structure_in_HSE06": {"point_group_within_0.04_Å": "-42m", "in_words": "One H lies between the sites, with 1 H at 0.75 Å, 2 Ga at 2.22 to 2.23 Å, 1 P at 2.37 Å and 2 Ga at 2.65 Å. One H lies between the sites, with 1 H at 0.75 Å, 2 Ga at 2.23 Å, 1 P at 2.37 Å and 2 Ga at 2.64 to 2.66 Å.", "nearest_atoms_Å": ["H 0.38 -0.01 0.01", "H -0.38 0.01 -0.01", "Ga -1.38 1.40 1.41", "Ga 1.38 -1.41 1.41", "Ga -1.38 -1.41 -1.40", "Ga 1.38 1.40 -1.40", "P 2.74 0.00 0.00", "P -2.74 0.00 0.00"]}, "Bader_charges_and_volumes_in_HSE06": "H -0.05 e and 3.9 Å³; H -0.05 e and 3.9 Å³; the perfect host's Ga +0.97 e and 14.6 Å³; the perfect host's P -0.97 e and 26.2 Å³", "elastic_dipole_eV": {"HSE06": [2.6, 3.4, 3.4, 0.0, 0.0, 0.0], "DD-r²SCAN": [2.9, 3.6, 3.6, 0.0, 0.0, 0.0], "r²SCAN": [2.8, 3.6, 3.6, 0.0, 0.0, 0.0]}, "relaxation_volume_Å3": {"HSE06": 5.7, "DD-r²SCAN": 6.0, "r²SCAN": 6.1}, "slopes_of_the_formation_energy": {"meV_per_%_of_biaxial_strain": {"(0 0 1), (0 1 0)": {"HSE06": -31, "DD-r²SCAN": -34, "r²SCAN": -34}, "(1 0 0)": {"HSE06": -45, "DD-r²SCAN": -48, "r²SCAN": -48}}, "meV_per_%_of_strain_under_uniaxial_stress": {"[1 1 0], [1 -1 0], [1 0 -1], [1 0 1]": {"HSE06": -15, "DD-r²SCAN": -17, "r²SCAN": -16}, "[0 1 1], [0 1 -1]": {"HSE06": -22, "DD-r²SCAN": -24, "r²SCAN": -23}}}}], "agreement_of_the_methods": "Each of the defect's volumes and slopes has 3 methods. Of the 5 that aren't close to zero, they agree on every sign, and their range is a median 6% of the largest size.", "series_in_HSE06": {"hydrostatic_pressure": {"volume_change_%": [-1.5, 0.0, 1.5], "pressure_GPa": [1.36, 0.0, -1.27], "band_gap_eV": [2.246, 2.271, 2.295], "charge_0": {"change_in_formation_energy_meV": [48, 0, -46], "mean_distance_from_H_to_its_1_nearest_H_Å": [0.75, 0.75, 0.75]}}, "biaxial_strain_on_(0 0 1)_unless_another_is_named": {"strain_%": [-2.0, -1.0, 0.0, 1.0, 2.0], "stress_GPa": [-3.21, -1.55, 0.0, 1.46, 2.82], "volume_change_per_unit_strain": 1.14, "band_gap_eV": [2.047, 2.16, 2.271, 2.114, 1.96], "charge_0": {"plane": ["(0 0 1)", "(0 0 1)", null, "(1 0 0)", "(1 0 0)"], "change_in_formation_energy_meV": [71, 33, 0, -43, -81], "mean_distance_from_H_to_its_1_nearest_H_Å": [0.751, 0.75, 0.75, 0.751, 0.752]}}, "uniaxial_stress_along_[1 1 0]_unless_another_is_named": {"strain_%": [-1.0, 0.0, 1.0], "stress_GPa": [-1.5, 0.0, 1.44], "volume_change_per_unit_strain": 0.56, "band_gap_eV": [2.176, 2.271, 2.184], "charge_0": {"direction": ["[1 1 0]", null, "[0 1 1]"], "change_in_formation_energy_meV": [16, 0, -22], "mean_distance_from_H_to_its_1_nearest_H_Å": [0.75, 0.75, 0.75]}}}, "run_times": ["HSE06 relaxation and search for lower states of the perfect supercell, in the DFT code (256 atoms): 81 s on one H100.", "HSE06 relaxation and search for lower states, in the DFT code (258 atoms): 82 s on one H100.", "HSE06 relaxations and searches for lower states under strain of the perfect supercell, in the DFT code, 5 runs (256 atoms): 134 to 256 s each on one H200.", "HSE06 relaxations and searches for lower states under strain, in the DFT code (258 atoms): 616 s on one H100.", "DD-r²SCAN relaxation and search for lower states of the perfect supercell, in the DFT code (256 atoms): 99 s on one H200.", "DD-r²SCAN relaxation and search for lower states, in the DFT code (258 atoms): 105 s on one H200.", "r²SCAN relaxation and search for lower states of the perfect supercell, in the DFT code (256 atoms): 223 s on 32 vCPUs (AMD EPYC).", "r²SCAN relaxation and search for lower states, in the DFT code (258 atoms): 177 s on 32 vCPUs (AMD EPYC)."]}